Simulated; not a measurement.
{"film": "amorphous In–Ga–Zn oxide (In:Ga:Zn = 2:3:1)", "defect": "an oxygen vacancy", "series": "Oxygen vacancies in amorphous In–Ga–Zn oxide (In:Ga:Zn = 2:3:1), from site to site", "method": "Plane-wave PAW DFT in our DFT code, at the one k-point (¼, ¼, ¼) and at the film's own fixed lattice. r²SCAN found the structures, with the middle of a smooth cutoff at 330 eV in the searches and then at 540 eV. HSE06, DD-PBE0 and HISS are single points at those structures, at 510 eV. DD-PBE0 has 1/ε∞ = 0.282 of exact exchange, by the film's calculated ε∞, and HISS is a double range-separated hybrid. An even number of electrons was relaxed without spin, and then tested for a lower magnetic state in r²SCAN, but in the hybrids only at saddles with a narrow gap. \"HSE06, relaxed\" is no single point, but has each structure converged again in HSE06. At each charge DFT relaxed starting structures about the site, and for a full shell that stayed there a learned potential proposed more. The lowest form at the site was taken, which needn't be the lowest in the cell. Where hops were searched, it then settled, step by step, into any lower minimum that it reaches with its electrons kept, either over less than 0.2 eV or, if that minimum is no hop away, by a way no higher than its lowest hop. Values are for the settled form unless they say otherwise. A vacancy lies at that O site of the perfect film which is left over when all O are matched to those by the least movement, so it can move while trapped electrons stay on some of the same metals. An ionised one often settles at another site, and its main level then includes that move. Annealing, which wasn't done, would let an ionised one find lower sites and the glass close up further about it, and so raise its levels. A hop moves an O or H by over 1.5 Å to another site, or changes what an H is bonded to. It keeps any trapped electrons at every minimum and saddle on its way, and in r²SCAN has a barrier back of at least 0.15 eV. Its barrier is r²SCAN's highest saddle over the start, with no zero-point energy or correction for images. Where it has several, those within 0.1 eV of that one were tested too, and some lower ones, as where its prefactor is large. Its rate adds the waiting time over any of them that lengthens the wait by a quarter or more in some method. An untested one may still be the slowest. A rate is along that one way, and counts no time in any minimum but the start. A hop's end may fall further. A single hop may be undone, so these aren't the activation energies of diffusion. Climbing-image nudged elastic bands (NEBs) ran towards the likeliest neighbouring minima. A saddle was sought at each hump, and any that converged was relaxed down both sides, until saddles, or NEBs with no hump, joined the two ends, or a few rounds had run. The lowest hops found are given, with each sort of end in turn. Rates are from harmonic transition-state theory with quantum modes and no thermal expansion, times Skodje and Truhlar's tunnelling factor for a parabolic barrier. A prefactor is one saddle's rate divided by exp(−barrier/kT), so it includes the zero-point energy, which the barrier leaves out. Every method's rate has r²SCAN's prefactor, in which any other mode within 15 cm⁻¹ of zero counts as 15. The modes are the whole cell's, at the lower cutoff. Structures and charges are r²SCAN's. In, Ga and Zn count as bonded to O within 2.65, 2.35 and 2.5 Å, and to H within 2.45, 2.2 and 2.25. A bond to O is broken or made if it passes that by 0.15 Å on both sides. Coordinates are in Å from the O, the vacant site, the H or the middle of two H.", "film's_making": "The film is modelled by 8 cubic, periodic and stoichiometric cells of 174 atoms, with no surface and no hydrogen of their own. A learned potential cooled each from a melt, at 10 K/ps from 1,900 to 700 K, at no pressure. r²SCAN relaxed the cells to zero pressure, though a cube keeps a shear stress of about 1 GPa, and aged them: it put a vacancy (neutral, and +2) or a proton at each O, or a hydride beside each metal atom, relaxed, undid that and relaxed again, and kept any form that was over 0.04 eV lower with no O–O or metal–metal bond. A wider search can still find lower ones. A sputtered or ALD film isn't made so, and its structure may differ.", "known_errors": "At 34 sites r²SCAN's search was repeated with twice the effort and another seed. Of their 50 lowest barriers, 37 stayed within 0.05 eV. The rest moved by a median of 24%, and three several-fold, mostly as the defect began in another form. At the full cutoff and with opposite finite differences, 12 hops' r²SCAN prefactors moved by 0.08 of a decade (root mean square; 20%), but the harmonic approximation itself wasn't tested. Converged again in cells eight times as large, in r²SCAN at the lower cutoff, 61 barriers moved by 0.10 eV (root mean square; 12% of their mean), and most where the defect rearranges the film widely. Nine more had saddles whose filled level lay over r²SCAN's conduction edge or within 0.3 eV of it, and at least four of those ionised. Even with their electrons kept at the defect, the nine fell by 25% on average (17% in HSE06 at those structures), and two by over 75%. At the same structures, 31 r²SCAN barriers differed in VASP by 0.05 eV (root mean square; 6%). Against the RPA at the same structures, 36 barriers of defects with H were on average 12% lower in r²SCAN, and 7 to 8% in HSE06 and DD-PBE0, while HISS's scattered by 12%. For 24 of bare vacancies, the root mean square difference was 5% in HSE06 and DD-PBE0, 10% in r²SCAN and 14% in HISS. ", "lab_check": "We found no measured barrier or rate that is known to be this defect's, so these values are unchecked. Models of films' anneals and transistors' drift that were built on like calculations have missed their tests against measurements.", "cell": {"atoms": "In24 Ga36 Zn12 O102", "side_Å": 12.95, "film's_density_g/cm³": 5.81}, "site": "cell 5, site 104 (In2Ga2), an O that was chosen at random, apart from its cell's others, but its defect then led to a lower form of the cell, in which it needn't be a typical one", "charges": [{"charge": "+2", "start": {"vacant_O_site_in_the_perfect_film": {"its_metals_(and_how_many_O_each_has)": "Ga at 1.87 Å (4 O), Ga at 2.00 Å (5 O), In at 2.27 Å (6 O), In at 2.40 Å (5 O)", "Bader_charge_e": -1.32, "electron's_potential_energy_over_the_mean_at_O_eV": -0.13}}, "search": "12 relaxations at neighbouring places, 15 NEBs and 15 saddles", "hops": [{"hop": "the vacancy moves", "saddles_on_the_way": 1, "film's_change": {"furthest_move": "O by 2.06 Å", "move_over_0.5_Å": "2 O", "bonds_broken": "1 Ga–O", "bonds_made": "1 Ga–O"}, "saddle": {"its_unstable_mode_moves_most": "O", "moving_O's_metals": "In at 2.04 Å (5 O), In at 2.09 Å (6 O)", "atoms_within_3.5_Å_of_the_moving_O_xyz": "O 0.00 0.00 0.00; In -1.36 0.29 1.49; In 1.17 1.72 0.13; Zn 0.68 -0.03 -2.50; O 0.28 1.84 -1.85; Ga -1.55 1.58 -1.44; O -0.24 2.23 1.74; O -2.59 1.19 0.01; O 2.33 -0.61 -1.73; O -1.87 -1.83 1.59; O 0.06 -3.17 0.14; O 2.77 1.12 1.31; O -0.41 -1.60 -3.00; Ga 2.74 -0.49 2.03", "imaginary_wavenumber_cm⁻¹": 149}, "end": {"metals_about_the_emptied_site": "In2GaZn"}, "end_over_the_start_eV": {"r²SCAN": -1.63, "HSE06": -1.68, "DD-PBE0": -1.69, "HISS": -1.78, "HSE06, relaxed": -1.69}, "barrier_eV": {"r²SCAN": 0.26, "HSE06": 0.27, "DD-PBE0": 0.27, "HISS": 0.27, "HSE06, relaxed": 0.27}, "barrier's_range_across_methods": {"eV": 0.01, "percent_of_their_mean": 2}, "zero-point_change_eV": -0.01, "rates": {"100 °C": {"prefactor_THz": 5.4, "log10_of_the_rate_per_second": {"r²SCAN": 9.2, "HSE06": 9.1, "DD-PBE0": 9.1, "HISS": 9.1, "HSE06, relaxed": 9.1}, "range_in_decades": 0.1}, "250 °C": {"prefactor_THz": 5.5, "log10_of_the_rate_per_second": {"r²SCAN": 10.2, "HSE06": 10.2, "DD-PBE0": 10.1, "HISS": 10.2, "HSE06, relaxed": 10.2}, "range_in_decades": 0.1}, "400 °C": {"prefactor_THz": 5.5, "log10_of_the_rate_per_second": {"r²SCAN": 10.8, "HSE06": 10.7, "DD-PBE0": 10.7, "HISS": 10.7, "HSE06, relaxed": 10.7}, "range_in_decades": 0.0}}}, {"hop": "the vacancy moves", "saddles_on_the_way": 1, "film's_change": {"furthest_move": "O by 2.28 Å", "move_over_0.5_Å": "3 O, 1 Ga and 1 In", "bonds_broken": "1 In–O and 1 Zn–O", "bonds_made": "2 In–O and 1 Ga–O"}, "saddle": {"its_unstable_mode_moves_most": "O", "moving_O's_metals": "Ga at 1.73 Å (3 O), In at 2.02 Å (6 O)", "atoms_within_3.5_Å_of_the_moving_O_xyz": "O 0.00 0.00 0.00; Ga 0.80 -1.42 0.58; In -0.68 1.11 -1.55; O -2.12 1.62 0.06; Zn -0.92 2.21 1.49; O 1.54 -1.13 2.16; O -2.21 -0.40 -2.04; O -0.63 0.96 2.85; O 1.52 -2.68 -0.46; In -3.18 -0.28 -0.16; O 1.31 1.66 -2.42; O 0.72 3.06 0.68; Zn 1.94 2.54 -0.71", "imaginary_wavenumber_cm⁻¹": 115}, "end": {"metals_about_the_emptied_site": "InGaZn"}, "end_over_the_start_eV": {"r²SCAN": -0.86, "HSE06": -0.82, "DD-PBE0": -0.8, "HISS": -0.73, "HSE06, relaxed": -0.85}, "barrier_eV": {"r²SCAN": 0.3, "HSE06": 0.27, "DD-PBE0": 0.26, "HISS": 0.23, "HSE06, relaxed": 0.27}, "barrier's_range_across_methods": {"eV": 0.07, "percent_of_their_mean": 25}, "zero-point_change_eV": 0.0, "rates": {"100 °C": {"prefactor_THz": 8.8, "log10_of_the_rate_per_second": {"r²SCAN": 8.9, "HSE06": 9.3, "DD-PBE0": 9.4, "HISS": 9.8, "HSE06, relaxed": 9.3}, "range_in_decades": 0.9}, "250 °C": {"prefactor_THz": 9.6, "log10_of_the_rate_per_second": {"r²SCAN": 10.1, "HSE06": 10.4, "DD-PBE0": 10.4, "HISS": 10.8, "HSE06, relaxed": 10.4}, "range_in_decades": 0.6}, "400 °C": {"prefactor_THz": 10.0, "log10_of_the_rate_per_second": {"r²SCAN": 10.8, "HSE06": 11.0, "DD-PBE0": 11.0, "HISS": 11.3, "HSE06, relaxed": 11.0}, "range_in_decades": 0.5}}}, {"hop": "the vacancy moves", "saddles_on_the_way": 1, "film's_change": {"furthest_move": "O by 3.04 Å", "move_over_0.5_Å": "1 O, 1 In, 2 Zn and 1 Ga", "bonds_broken": "3 Zn–O", "bonds_made": "2 In–O, 2 Ga–O and 1 Zn–O"}, "saddle": {"its_unstable_mode_moves_most": "O", "moving_O's_metals": "Zn at 1.93 Å (4 O), In at 2.04 Å (4 O)", "atoms_within_3.5_Å_of_the_moving_O_xyz": "O 0.00 0.00 0.00; Zn -0.30 1.77 -0.71; In -1.61 -0.80 0.97; Ga 1.37 -1.30 -1.55; O 2.23 -1.55 -0.04; Zn 1.36 1.45 1.93; Ga 1.44 -1.71 1.64; O -0.34 -2.07 1.96; O -1.47 1.15 -2.19; O 1.48 0.12 -2.61; O 2.09 -0.21 2.56; O 1.27 2.70 -1.53; O -3.33 -0.82 -0.30; O -0.28 1.84 2.94", "imaginary_wavenumber_cm⁻¹": 141}, "end": {"metals_about_the_emptied_site": "InZn2"}, "end_over_the_start_eV": {"r²SCAN": -1.15, "HSE06": -1.14, "DD-PBE0": -1.16, "HISS": -1.2, "HSE06, relaxed": -1.14}, "barrier_eV": {"r²SCAN": 0.52, "HSE06": 0.57, "DD-PBE0": 0.6, "HISS": 0.7, "HSE06, relaxed": 0.57}, "barrier's_range_across_methods": {"eV": 0.18, "percent_of_their_mean": 30}, "zero-point_change_eV": -0.04, "rates": {"100 °C": {"prefactor_THz": 27.0, "log10_of_the_rate_per_second": {"r²SCAN": 6.4, "HSE06": 5.7, "DD-PBE0": 5.3, "HISS": 4.0, "HSE06, relaxed": 5.7}, "range_in_decades": 2.4}, "250 °C": {"prefactor_THz": 24.0, "log10_of_the_rate_per_second": {"r²SCAN": 8.4, "HSE06": 7.9, "DD-PBE0": 7.6, "HISS": 6.6, "HSE06, relaxed": 7.9}, "range_in_decades": 1.7}, "400 °C": {"prefactor_THz": 22.0, "log10_of_the_rate_per_second": {"r²SCAN": 9.5, "HSE06": 9.1, "DD-PBE0": 8.8, "HISS": 8.1, "HSE06, relaxed": 9.1}, "range_in_decades": 1.3}}}]}, {"charge": "0", "start": {"vacant_O_site_in_the_perfect_film": {"its_metals_(and_how_many_O_each_has)": "Ga at 1.87 Å (4 O), Ga at 2.00 Å (5 O), In at 2.27 Å (6 O), In at 2.40 Å (5 O)", "Bader_charge_e": -1.32, "electron's_potential_energy_over_the_mean_at_O_eV": -0.13}, "trapped_electrons": {"of_the_highest_filled_level": "Ga with 3 O has 24% (and gains 0.69 e), In with 5 O has 15% (and gains 0.45 e)", "closest_of_those_metals": "Ga–In at 3.07 Å, against 3.71 in the perfect film"}}, "search": "13 relaxations at neighbouring places, 15 NEBs and 14 saddles", "ionising": "It can give electrons to the conduction band. In r²SCAN the lowest such way found has its top 0.76 eV over the start. That is only an upper bound, and has no rate, since the band lies well over its true edge at this k-point. That way is lower than any hop that was found at this charge, so in r²SCAN it would probably ionise first.", "hops": [{"hop": "the vacancy moves", "saddles_on_the_way": 1, "film's_change": {"furthest_move": "O by 2.80 Å", "move_over_0.5_Å": "1 O and 1 Ga", "bonds_broken": "2 In–O and 2 Ga–O", "bonds_made": "1 In–O and 2 Ga–O"}, "saddle": {"its_unstable_mode_moves_most": "O", "moving_O's_metals": "Ga at 1.92 Å (5 O), In at 2.29 Å (5 O), In at 2.59 Å (6 O)", "atoms_within_3.5_Å_of_the_moving_O_xyz": "O 0.00 0.00 0.00; Ga -0.14 -1.01 -1.63; In -0.16 1.99 1.14; Ga -0.59 -1.71 1.52; In -2.57 -0.29 0.05; O -1.80 0.15 -2.00; O 1.14 1.03 2.40; O 1.40 -2.10 -1.35; O -1.97 2.22 -0.01; Ga 2.66 1.37 -1.37; In -1.30 2.24 -2.07; O 0.24 -3.29 0.87; O 0.48 -1.58 3.06", "imaginary_wavenumber_cm⁻¹": 270}, "end": {"trapped_electrons": {"of_the_highest_filled_level": "Ga with 3 O has 21% (and gains 0.68 e), In with 4 O has 15% (and gains 0.50 e)", "closest_of_those_metals": "Ga–In at 2.71 Å, against 3.35 in the perfect film"}, "metals_about_the_emptied_site": "InGa2"}, "end_over_the_start_eV": {"r²SCAN": -0.79, "HSE06": -0.78, "DD-PBE0": -0.79, "HISS": -0.82, "HSE06, relaxed": -0.78}, "barrier_eV": {"r²SCAN": 2.03, "HSE06": 2.26, "DD-PBE0": 2.39, "HISS": 2.76, "HSE06, relaxed": 2.26}, "barrier's_range_across_methods": {"eV": 0.73, "percent_of_their_mean": 31}, "zero-point_change_eV": -0.11, "rates": {"100 °C": {"prefactor_THz": 2000.0, "log10_of_the_rate_per_second": {"HSE06": -15.3, "DD-PBE0": -17.0, "HISS": -22.0, "HSE06, relaxed": -15.2}, "range_in_decades": 6.7}, "250 °C": {"prefactor_THz": 1300.0, "log10_of_the_rate_per_second": {"HSE06": -6.7, "DD-PBE0": -7.9, "HISS": -11.5, "HSE06, relaxed": -6.7}, "range_in_decades": 4.8}, "400 °C": {"prefactor_THz": 1100.0, "log10_of_the_rate_per_second": {"HSE06": -1.9, "DD-PBE0": -2.8, "HISS": -5.6, "HSE06, relaxed": -1.9}, "range_in_decades": 3.7}}, "notes": ["At the saddle, in r²SCAN, the highest filled level lies over the conduction edge or within 0.3 eV of it, so in a larger cell the band may take its electrons.", "Its prefactor is unusually large, as the modes are much softer at the saddle. The harmonic rate may be too high."]}]}], "note_on_the_runs": "A run of rough relaxations has up to four, with the time of all and the steps of the longest.", "run_times": ["rough r²SCAN relaxations of a search, in our DFT code, 18 runs (173 atoms): 96 to 2,359 s each on 4 vCPUs (AMD EPYC, Intel Xeon).", "rough r²SCAN bands, with their saddles and descents, in our DFT code, 83 runs (173 atoms): 189 to 9,356 s each on 4 vCPUs (AMD EPYC, Intel Xeon).", "r²SCAN saddle search and single point, in our DFT code, 5 runs (173 atoms): 205 to 708 s each on 8 vCPUs (AMD EPYC, Intel Xeon).", "single points in HSE06, DD-PBE0, HISS, with the search for lower states, in our DFT code, 8 runs (173 atoms): 42 to 139 s each on one H100.", "HSE06 saddle search and single point, in our DFT code, 4 runs (173 atoms): 29 to 36 s each on one H100.", "r²SCAN relaxation and single point, in our DFT code, 4 runs (173 atoms): 178 to 515 s each on 8 vCPUs (AMD EPYC, Intel Xeon).", "HSE06 relaxation and single point, in our DFT code, 4 runs (173 atoms): 22 to 40 s each on one H100.", "the whole cell's rough r²SCAN force constants, by finite differences, in our DFT code, 6 runs (173 atoms): 196 to 248 s each on one H100."]}